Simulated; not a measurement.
{"series": "Pairs of F on a site of N with a defect on a site of Ga in wurtzite GaN, at the charge 0", "what_changes": "the partner", "about": "These values are gathered from the members' own records, and the series may have further members that aren't given here. A pair of members is compared in the methods that have both. The methods disagree on it if two put it in opposite orders, each by more than any stated margin, and it's otherwise too close to tell if one is within that margin. Signs are counted likewise. A percentage is null where the mean size is within the margin. Agreement between methods doesn't show that they're right.", "quantities": [{"quantity": "the relaxation volume, in Å³", "methods_and_checks": ["Plane-wave PAW DFT, from supercells' stresses, with each method on its own lattice. Against measurements, and as a share of their mean size, HSE06 missed the volumes of 12 dopants in Si, Ge, GaAs and diamond by 20% on average, the pressure shifts of 16 levels in Si, Ge, GaAs and InP by 19%, and the traceless dipoles of 6 defects in Si and diamond by 26%, with every clear sign right. Most of those levels' shifts are largely the band's own. No other host was checked, and so no oxide or nitride."], "members": [{"member": "Al on a site of Ga", "HSE06": 3.9, "DD-r²SCAN": 3.6, "r²SCAN": 3.8}, {"member": "B on a site of Ga", "HSE06": -7.1, "DD-r²SCAN": -7.1, "r²SCAN": -7.2}, {"member": "In on a site of Ga", "HSE06": 11.2, "DD-r²SCAN": 10.8, "r²SCAN": 11.1}, {"member": "Li on a site of Ga", "HSE06": 4.1, "DD-r²SCAN": 3.7, "r²SCAN": 3.8, "HSEsol": 3.8}, {"member": "Sc on a site of Ga", "HSE06": 9.7, "DD-r²SCAN": 9.5, "r²SCAN": 9.6}, {"member": "a vacancy of Ga", "HSE06": 4.9, "DD-r²SCAN": 4.4, "r²SCAN": 4.0}], "agreement": {"margin": 0.7, "all methods": {"on_each_member's_sign": {"agree": 6, "disagree": 0}, "on_each_pair's_order": {"agree": 12, "disagree": 0, "too_close_to_tell": 3}}, "DD-r²SCAN against HSE06": {"on_each_member's_sign": {"agree": 6, "disagree": 0}, "on_each_pair's_order": {"agree": 13, "disagree": 0, "too_close_to_tell": 2}, "mean_difference": -0.3, "mean_absolute_difference_as_percent_of_the_mean_size": 4.4, "mean_absolute_difference_in_changes_between_members_as_percent_of_their_mean_size": 2.9}, "r²SCAN against HSE06": {"on_each_member's_sign": {"agree": 6, "disagree": 0}, "on_each_pair's_order": {"agree": 12, "disagree": 0, "too_close_to_tell": 3}, "mean_difference": -0.267, "mean_absolute_difference_as_percent_of_the_mean_size": 3.9, "mean_absolute_difference_in_changes_between_members_as_percent_of_their_mean_size": 4.2}}}]}